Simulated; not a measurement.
{"film": "amorphous InGaZnO₄ of low density (5.24 g/cm³)", "defect": "a doubly ionised oxygen vacancy", "series": "Oxygen vacancies in whole cells of amorphous In–Ga–Zn oxides, from film to film", "method": "Plane-wave PAW DFT in our DFT code, at the one k-point (¼, ¼, ¼) and at the film's own fixed lattice. r²SCAN found the structures, with the middle of a smooth cutoff at 330 eV in the searches and then at 540 eV. HSE06, DD-PBE0 and HISS are single points at those structures, at 510 eV. DD-PBE0 has 1/ε∞ = 0.307 of exact exchange, by the film's calculated ε∞, and HISS is a double range-separated hybrid. An even number of electrons was relaxed without spin, and then tested for a lower magnetic state in r²SCAN, but not in the hybrids. \"HSE06, relaxed\" has each structure converged again in HSE06. The search alone was at the k-point (½, ½, ½). A site is named by the metals about its O in the perfect film. A vacancy's site is the O's place that is left over when all O are matched to those by the least movement. The vacancy was relaxed at every O, and again with each near O halfway into it. Further starts came from a learned potential, which relaxed nine hard shakes at every O, and annealed the 16 lowest sites for 16 ps at up to 900 K. The neutral vacancy was relaxed at every O and about the lowest ionised forms, with metals drawn together, but had no anneal of its own, which may raise the level. A neutral form counts only if it keeps its electrons, though one that gives them to the conduction band may lie lower. A minimum or a hop wasn't kept if its atoms that move over 0.5 Å (16 or more, for a neutral form) form a chain across the cell, and so join their own images. A glass can relax for good when it's disturbed. So at low or limiting minima the defect was undone and the film relaxed, and any gain of over 0.05 eV was added back there, and at each minimum that is nearer to that film than to the first. That test can miss a gain, so a low site may still owe some of its depth to one. It can also find a gain that a form hadn't taken, which puts that form too high. A vacancy's O was put back in its own place and in other holes, 24 of them for the lowest sites. Hops between those minima were then tried in rounds, the likeliest to carry the flow first, by nudged elastic bands, and each saddle was converged and relaxed down both sides. It gets the lesser of their gains, and lies no lower than either. A converged elastic band also joins its own ends, at its top, and a low one that failed to was run longer, with twice the images. A band can step over a narrow saddle or a gain, or pass through a minimum or a hop that spans the cell, and so may join its ends too low. A minimum's chain across the cell was counted from the first film. But once the search had ended, up to two refused minima of charge +2 were tested further, if they lay over 0.05 eV under the lowest and had no chain as counted from a film that had relaxed for good. Each was kept if it stayed that low after more tests for a gain, and also after allowing for its change against plain vacancies in a cell four times as large. A gain that those tests found was also added back at any kept minimum that is nearer to its film than to every earlier one. The long-range barrier is the top of the lowest way that was found from a site to its own periodic image, over the cell's lowest site, without the zero-point energy. The diffusivity D is that of one defect in equilibrium on the whole periodic network, as the mean of three axes. The search aims at the lowest way in any direction, so D is often that of one channel, which repeats from cell to cell. Rates are from harmonic transition-state theory with quantum modes and no thermal expansion, times Skodje and Truhlar's tunnelling factor for a parabolic barrier. A prefactor is one saddle's rate divided by exp(−barrier/kT), so it includes the zero-point energy, which the barrier leaves out. Every method's rate has r²SCAN's prefactor, in which any other mode within 15 cm⁻¹ of zero counts as 15. The modes are the whole cell's, at the search's settings. A site's share of the time includes its vibrations' free energy, and a rate from the lowest site counts only for that site's share. Only the sites and saddles that matter most were converged at 540 eV, and have their own hybrids and modes. The rest keep the search's energies, moved as those moved on average, though a hybrid can reorder them by a few tenths of an eV. A linear fit of ours, of the hybrids' energies to interatomic distances, then picked any further minima of charge +2 that a hybrid might put under the lowest, and up to three of those were converged too. One was passed over if it lay in another relaxed film, or if its own or a neighbour's undoing showed a gain in r²SCAN, or by that fit one of over half its depth in a hybrid. No value is the fit's. It also picked saddles to converge, where their assumed heights made a hybrid's way across seem too low or too high. A step's free energy is never taken as lower than that of either end. Where unconverged minima more than halved D in that way, the weightiest were converged too. A missed hop would make D too low, and a missed deeper site too high. A real film also has rarer and deeper sites than one cell, and other defects that trap, so fewer defects should move more slowly there. A formation energy has the Fermi level at the same method's conduction edge, with the atoms at rest, counts O from ½O₂ and H from ½H₂, and has Kumagai and Oba's correction for a charge's images, as the mean over the cell's converged structures at that charge. The level is the Fermi level at which the lowest forms that were found at the two charges tie, wherever they lie in the cell. It's counted from that edge, so one in the gap is negative. D is the vacancy's, as the net flow of O that it carries, and not a tracer's. D at the edge is for the Fermi level at the conduction edge, if the ionised vacancy freely becomes the cell's lowest neutral one, which is assumed not to move. That one's hops would raise it, and a lower neutral form would lower it. It leaves out the charge +1, and the change in vibrations between those two. In, Ga and Zn count as bonded to O within 2.65, 2.35 and 2.5 Å, and to H within 2.45, 2.2 and 2.25. A bond to O is broken or made if it passes that by 0.15 Å on both sides.", "film's_making": "The film is modelled by 8 cubic, periodic and stoichiometric cells of 168 atoms, with no surface and no hydrogen of their own. A learned potential cooled each from a melt, at 10 K/ps from 1,900 to 700 K, in a swollen box that it then released, which left it less dense, with wider voids. r²SCAN relaxed the cells to zero pressure, though a cube keeps a shear stress of about 1 GPa, and aged them: it put a vacancy (neutral, and +2) or a proton at each O, or a hydride beside each metal atom, relaxed, undid that and relaxed again, and kept any form that was over 0.04 eV lower with no O–O or metal–metal bond. A wider search can still find lower ones. A sputtered or ALD film isn't made so, and its structure may differ.", "known_errors": "An ionised vacancy's change fills much of so small a cell, so one cell's figures are rough. In six cells of different compositions, r²SCAN's search went on with more starts at every O, about 65% more hops and a longer anneal at 1,000 K. That found a lower way across in three, by 0.10 to 0.32 eV, and moved the barrier by 0.13 eV (root mean square; 9%) and D at 300 °C by 0.9 of a decade. In 12 cells the lowest site and the two weightiest saddles were converged again in a cell eight times as large, in r²SCAN at the lower cutoff and with no new search. The heights of 19 saddles moved by 0.27 eV (root mean square; 19% of the mean barrier), and by up to 0.8, while 5 didn't converge. None of those cells was of lowered density. A minimum that is nearer to several relaxed films than to the first takes the greatest of their gains, which may be too much. At the search's own sites every method takes r²SCAN's gain, which the lowest has in about a third of the cells. Some of a site's depth in a hybrid may be a gain of the film's that r²SCAN lacks. The remaining tests were of single hops in such films. At the full cutoff and with opposite finite differences, 12 hops' r²SCAN prefactors moved by 0.08 of a decade (root mean square; 20%), but the harmonic approximation itself wasn't tested. At the same structures, 31 r²SCAN barriers differed in VASP by 0.05 eV (root mean square; 6%). Against the RPA at the same structures, 36 barriers of defects with H were on average 12% lower in r²SCAN, and 7 to 8% in HSE06 and DD-PBE0, while HISS's scattered by 12%. For 24 of bare vacancies, the root mean square difference was 5% in HSE06 and DD-PBE0, 10% in r²SCAN and 14% in HISS.", "lab_check": "We found no measured barrier or rate that is known to be this defect's, so these values are unchecked. Models of films' anneals and transistors' drift that were built on like calculations have missed their tests against measurements.", "cell": {"name": "cell 2", "atoms": "In24 Ga24 Zn24 O96", "side_Å": 13.11, "film's_density_g/cm³": 5.24, "defects_per_cm³": "4e+20"}, "search": "698 relaxations and 618 tried hops gave 531 minima and 313 saddles that were kept. Of those, 5 sites and 16 tops were converged at 540 eV and kept, which in r²SCAN at 300 °C have 99% of the defect's time and 97% of the resistance. The main ones are given.", "lowest_sites": [{"site": "O 123 (In3)", "film's_change": {"furthest_move": "O by 1.48 Å", "move_over_0.5_Å": "8 O, 3 Ga and 5 Zn", "bonds_broken": "2 Ga–O and 6 Zn–O", "bonds_made": "1 In–O, 4 Ga–O and 5 Zn–O"}, "over_the_lowest_eV": {"r²SCAN": 0.0, "HSE06": 0.0, "DD-PBE0": 0.0, "HISS": 0.05, "HSE06, relaxed": 0.0}, "share_of_the_defect's_time_in_r²SCAN": {"100 °C": "54%", "400 °C": "41%"}}, {"site": "O 123 (In3)", "film's_change": {"furthest_move": "O by 1.49 Å", "move_over_0.5_Å": "8 O, 3 Ga and 3 Zn", "bonds_broken": "2 Ga–O and 5 Zn–O", "bonds_made": "1 In–O, 4 Ga–O and 4 Zn–O"}, "over_the_lowest_eV": {"r²SCAN": 0.03, "HSE06": 0.05, "DD-PBE0": 0.05, "HISS": 0.08, "HSE06, relaxed": 0.04}, "share_of_the_defect's_time_in_r²SCAN": {"100 °C": "32%", "400 °C": "38%"}}, {"site": "O 123 (In3)", "film's_change": {"furthest_move": "O by 1.49 Å", "move_over_0.5_Å": "8 O, 3 Ga and 4 Zn", "bonds_broken": "3 Ga–O and 5 Zn–O", "bonds_made": "1 In–O, 5 Ga–O and 5 Zn–O"}, "over_the_lowest_eV": {"r²SCAN": 0.04, "HSE06": 0.02, "DD-PBE0": 0.0, "HISS": 0.0, "HSE06, relaxed": 0.02}, "share_of_the_defect's_time_in_r²SCAN": {"100 °C": "2%", "400 °C": "4%"}}], "lowest_way_across_in_r²SCAN": {"steps": 16, "sites": "O 102 (Ga2Zn), O 129 (Ga2Zn), O 137 (InGa2), O 134 (InGaZn), O 129 (Ga2Zn), O 134 (InGaZn), O 149 (InGa2), O 93 (Ga3), O 141 (InGaZn2), O 91 (In2Zn2), O 127 (In4), O 102 (Ga2Zn)"}, "limiting_steps": [{"step": "O moves into the vacancy", "top": "a saddle", "sites": ["In4", "Ga2Zn"], "O_moves_Å": 1.6, "film's_change": {"furthest_move": "O by 1.66 Å", "move_over_0.5_Å": "4 O", "bonds_broken": "2 Ga–O and 3 Zn–O", "bonds_made": "2 In–O, 1 Ga–O and 1 Zn–O"}, "moving_O's_metals": "Ga at 1.81 Å (4 O), Zn at 1.94 Å (4 O), In at 2.36 Å (5 O)", "atoms_within_3.5_Å_of_the_moving_O_xyz": "O 0.00 0.00 0.00; Ga 1.42 -1.08 -0.31; Zn -1.74 0.83 -0.20; In 0.52 1.53 1.72; Ga -1.27 -2.06 -0.20; O 1.79 -1.09 1.51; O -2.68 -0.80 0.10; O 0.58 -2.66 -0.78; Ga 0.18 -1.51 2.46; O -1.23 2.36 -1.33; O -1.67 1.99 1.51; O -0.30 0.15 3.08; O -1.08 -2.50 1.58; O 0.90 3.08 0.53; O 2.75 -0.86 -1.53; Zn 0.89 2.75 -1.54", "imaginary_wavenumber_cm⁻¹": 124, "over_the_lowest_site_eV": {"r²SCAN": 1.4, "HSE06": 1.55, "DD-PBE0": 1.53, "HISS": 1.61, "HSE06, relaxed": 1.56}, "prefactor_from_r²SCAN's_lowest_site_THz": {"100 °C": 2.4, "200 °C": 2.6, "300 °C": 2.7, "400 °C": 2.8}, "share_of_the_network's_resistance_in_r²SCAN": {"100 °C": "55%", "400 °C": "34%"}, "sets_the_barrier_in": ["r²SCAN", "HSE06", "HSE06, relaxed"]}, {"step": "the film rearranges about the defect", "top": "a saddle", "sites": ["InGaZn", "Ga2Zn"], "O_moves_Å": 0.92, "film's_change": {"furthest_move": "Zn by 1.17 Å", "move_over_0.5_Å": "1 Zn, 2 O and 1 In", "bonds_broken": "2 In–O and 2 Zn–O", "bonds_made": "2 In–O and 2 Zn–O"}, "moving_O's_metals": "Zn at 1.97 Å (4 O), Zn at 2.03 Å (4 O), In at 2.07 Å (6 O)", "atoms_within_3.5_Å_of_the_moving_O_xyz": "O 0.00 0.00 0.00; Zn 0.83 -1.03 -1.46; Zn 0.28 -0.51 1.95; In 0.45 1.77 -0.96; Zn -2.54 -0.35 -1.11; O 1.90 -1.53 1.44; O -0.90 0.94 2.57; O 1.13 0.64 -2.62; O -1.83 1.45 -1.79; O -0.10 -2.72 -1.45; O 2.77 1.59 -0.30; O -1.25 3.00 0.39; In 3.24 -0.27 0.45; O 2.82 -1.10 -1.53; Ga -0.64 2.69 2.11", "imaginary_wavenumber_cm⁻¹": 67, "over_the_lowest_site_eV": {"r²SCAN": 1.44, "HSE06": 1.59, "DD-PBE0": 1.6, "HISS": 1.67, "HSE06, relaxed": 1.57}, "prefactor_from_r²SCAN's_lowest_site_THz": {"100 °C": 12.0, "200 °C": 12.0, "300 °C": 12.0, "400 °C": 13.0}, "share_of_the_network's_resistance_in_r²SCAN": {"100 °C": "44%", "400 °C": "39%"}}, {"step": "O moves into the vacancy", "top": "a saddle", "sites": ["Ga2Zn", "Ga2Zn"], "O_moves_Å": 1.58, "film's_change": {"furthest_move": "O by 1.58 Å", "move_over_0.5_Å": "2 O", "bonds_broken": "1 Zn–O", "bonds_made": "1 Zn–O"}, "moving_O's_metals": "Ga at 1.78 Å (4 O), Ga at 1.79 Å (4 O)", "atoms_within_3.5_Å_of_the_moving_O_xyz": "O 0.00 0.00 0.00; Ga -1.41 -0.81 0.74; Ga 1.35 0.80 0.87; Zn -1.44 2.04 1.10; O 2.77 0.48 -0.29; O 0.64 2.46 1.25; O -1.80 -2.19 -0.40; O -2.66 0.53 1.23; O -2.26 0.91 -1.73; O 1.57 0.19 2.57; O -1.10 -1.33 2.50; Ga -0.60 -2.85 -1.66; O 0.89 2.67 -1.99; O 0.48 -1.91 -2.88", "imaginary_wavenumber_cm⁻¹": 98, "over_the_lowest_site_eV": {"r²SCAN": 1.2, "HSE06": 1.37, "DD-PBE0": 1.35, "HISS": 1.4, "HSE06, relaxed": 1.39}, "prefactor_from_r²SCAN's_lowest_site_THz": {"100 °C": 1.2, "200 °C": 1.2, "300 °C": 1.2, "400 °C": 1.2}, "share_of_the_network's_resistance_in_r²SCAN": {"100 °C": "1%", "400 °C": "7%"}}, {"step": "O moves into the vacancy", "top": "a saddle", "sites": ["In2Zn2", "In4"], "O_moves_Å": 2.05, "film's_change": {"furthest_move": "O by 2.05 Å", "move_over_0.5_Å": "5 O, 1 In, 1 Zn and 1 Ga", "bonds_broken": "5 In–O and 1 Zn–O", "bonds_made": "1 In–O, 1 Ga–O and 2 Zn–O"}, "moving_O's_metals": "In at 2.09 Å (4 O), In at 2.11 Å (5 O), Ga at 2.15 Å (5 O)", "atoms_within_3.5_Å_of_the_moving_O_xyz": "O 0.00 0.00 0.00; In 1.64 -1.29 0.15; In -0.85 0.28 -1.91; Ga -1.48 0.70 1.40; O 0.00 1.64 2.04; O -2.35 1.32 -0.15; In 0.77 2.64 0.28; O -0.24 2.30 -1.75; O -2.07 -0.99 1.87; O 0.43 -2.99 0.33; Zn -0.84 -2.44 1.70; O 0.05 -1.38 -2.80; O 2.78 -0.80 -1.40; Zn -0.34 -2.96 -1.61", "imaginary_wavenumber_cm⁻¹": 66, "over_the_lowest_site_eV": {"r²SCAN": 1.28, "HSE06": 1.47, "DD-PBE0": 1.56, "HISS": 1.8, "HSE06, relaxed": 1.47}, "prefactor_from_r²SCAN's_lowest_site_THz": {"100 °C": 48.0, "200 °C": 39.0, "300 °C": 34.0, "400 °C": 32.0}, "share_of_the_network's_resistance_in_r²SCAN": {"100 °C": "0%", "400 °C": "0%"}, "sets_the_barrier_in": ["DD-PBE0"]}, {"step": "the film rearranges about the defect", "top": "a saddle", "sites": ["InGaZn"], "O_moves_Å": 1.02, "film's_change": {"furthest_move": "Ga by 1.03 Å", "move_over_0.5_Å": "1 Ga and 1 O", "bonds_broken": "1 Ga–O", "bonds_made": "2 In–O and 1 Ga–O"}, "moving_O's_metals": "Ga at 1.85 Å (4 O), In at 2.01 Å (4 O)", "atoms_within_3.5_Å_of_the_moving_O_xyz": "O 0.00 0.00 0.00; Ga 1.53 0.71 -0.76; In -1.39 0.69 1.27; Ga -0.79 -2.36 -0.75; O 0.82 0.83 -2.48; O 0.67 -2.04 -1.86; O -0.75 -2.55 1.11; O 3.00 -0.48 -0.55; O 1.70 2.60 -0.41; Zn -1.08 1.49 -2.56; O -2.49 -1.81 -1.03; O -0.50 0.65 3.19; O -1.88 2.61 0.69; In -0.22 3.43 -0.31; Ga 0.56 -0.83 -3.31", "imaginary_wavenumber_cm⁻¹": 64, "over_the_lowest_site_eV": {"r²SCAN": 1.36, "HSE06": 1.54, "DD-PBE0": 1.58, "HISS": 1.69, "HSE06, relaxed": 1.53}, "prefactor_from_r²SCAN's_lowest_site_THz": {"100 °C": 6.6, "200 °C": 6.8, "300 °C": 6.9, "400 °C": 7.0}, "share_of_the_network's_resistance_in_r²SCAN": {"100 °C": "0%", "400 °C": "0%"}, "sets_the_barrier_in": ["HISS"]}], "long-range_barrier_eV": {"r²SCAN": 1.4, "HSE06": 1.55, "DD-PBE0": 1.56, "HISS": 1.69, "HSE06, relaxed": 1.56}, "its_range_across_methods": {"eV": 0.29, "percent_of_their_mean": 18}, "that_barrier_plus_the_lowest_site's_formation_energy_eV": {"r²SCAN": 3.48, "HSE06": 3.73, "DD-PBE0": 4.87, "HISS": 4.87, "HSE06, relaxed": 3.82}, "plainly_relaxed_vacancies_over_the_lowest_site_in_r²SCAN_eV": {"least": 0.42, "median": 1.79}, "level_(+2/0)_between_the_lowest_forms,_from_the_conduction_edge_eV": {"r²SCAN": 0.18, "HSE06": -0.08, "DD-PBE0": -0.56, "HISS": -0.34, "HSE06, relaxed": -0.12}, "diffusivity": {"100 °C": {"log10_of_D_in_cm²/s": {"r²SCAN": -20.8, "HSE06": -22.8, "DD-PBE0": -22.8, "HISS": -24.2, "HSE06, relaxed": -22.8}, "range_in_decades": 3.3, "log10_of_D_at_the_edge": {"r²SCAN": -20.8, "HSE06": -24.7, "DD-PBE0": -36.8, "HISS": -32.7, "HSE06, relaxed": -25.7}}, "200 °C": {"log10_of_D_in_cm²/s": {"r²SCAN": -16.8, "HSE06": -18.4, "DD-PBE0": -18.4, "HISS": -19.5, "HSE06, relaxed": -18.4}, "range_in_decades": 2.6, "log10_of_D_at_the_edge": {"r²SCAN": -16.8, "HSE06": -19.8, "DD-PBE0": -29.3, "HISS": -26.0, "HSE06, relaxed": -20.6}}, "300 °C": {"log10_of_D_in_cm²/s": {"r²SCAN": -14.3, "HSE06": -15.6, "DD-PBE0": -15.7, "HISS": -16.5, "HSE06, relaxed": -15.6}, "range_in_decades": 2.2, "log10_of_D_at_the_edge": {"r²SCAN": -14.3}}, "400 °C": {"log10_of_D_in_cm²/s": {"r²SCAN": -12.5, "HSE06": -13.7, "DD-PBE0": -13.7, "HISS": -14.4, "HSE06, relaxed": -13.7}, "range_in_decades": 1.9, "log10_of_D_at_the_edge": {"r²SCAN": -12.5, "HSE06": -14.5, "DD-PBE0": -21.0, "HISS": -18.6, "HSE06, relaxed": -15.1}}}, "Arrhenius_fit_of_D": {"activation_energy_eV": {"r²SCAN": 1.39, "HSE06": 1.53, "DD-PBE0": 1.51, "HISS": 1.63, "HSE06, relaxed": 1.51}, "log10_of_D0_in_cm²/s": {"r²SCAN": -2.0, "HSE06": -2.2, "DD-PBE0": -2.4, "HISS": -2.2, "HSE06, relaxed": -2.3}}, "notes": ["The defect was undone at 57 minima of charge +2, and gains of up to 0.17 eV were added back at 9 of all 531."], "run_times": ["rough r²SCAN relaxations of a search, in our DFT code, 206 runs (168 atoms): 47 to 1,064 s each on 4 vCPUs (AMD EPYC, Intel Xeon).", "rough r²SCAN searches for saddles, from guesses or nudged elastic bands, with their descents, in our DFT code, 244 runs (167 atoms): 200 to 6,647 s each on 4 vCPUs (AMD EPYC, Intel Xeon).", "r²SCAN relaxation and single point, in our DFT code, 5 runs (167 atoms): 180 to 525 s each on 8 vCPUs (AMD EPYC, Intel Xeon).", "single points in HSE06, DD-PBE0, HISS, with the search for lower states, in our DFT code, 21 runs (167 atoms): 39 to 89 s each on one H100.", "HSE06 relaxation and single point, in our DFT code, 5 runs (167 atoms): 26 to 29 s each on one H100.", "the whole cell's rough r²SCAN force constants, by finite differences, in our DFT code, 21 runs (167 atoms): 132 to 181 s each on one H100.", "r²SCAN saddle search and single point, in our DFT code, 16 runs (167 atoms): 195 to 703 s each on 8 vCPUs (AMD EPYC, Intel Xeon).", "HSE06 saddle search and single point, in our DFT code, 16 runs (167 atoms): 30 to 59 s each on one H100.", "the molecule O₂ in each method, in our DFT code (2 atoms): 46 s on one H200."]}